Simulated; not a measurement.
{"material": "Fm-3m SrF₂(110) on I-42d CuGaSe₂(110)", "family": "junctions of semiconductors and insulators", "design": {"substrate": "CuGaSe2", "film": "SrF2", "fit": 1}, "method": "One abrupt interface between two stoichiometric slabs in vacuum, at 0 K, with the film strained to the substrate. Indices are on the axes of each space group's standard setting. Each crystal was relaxed beforehand in r²SCAN+rVV10 in VASP. The learned potential PET-MAD ranked its faces and endings, and with D3 chose the arrangement, and but for magnetic metals and some other magnets set the film's thinning and inner displacements and each slab's far face, which DFT holds as they are. r²SCAN+rVV10 in our DFT code (PAW, 480 eV, dipole correction) relaxed up to 6 Å on each side of the interface, and the same atoms of each slab alone, for up to three pairs of endings. The values are those of the pair with the highest work of separation less the cost of its two cuts, which is the potential's less what the bare slabs gain in DFT. Band edges are those of the unstrained bulk crystals in HSE06, plus any spin–orbit shift from r²SCAN in VASP, lined up by the atoms' potentials in each slab's middle, and followed to the interface along any field there.", "check_against_measurements": {"summary": "The valence offsets were compared with published measurements on 103 pairs, whatever face was measured, and the conduction offsets on 40, many of them derived from measured gaps. They were 0.91 and 0.93 eV off (root mean square). Half of the valence offsets were within 0.38 eV, but 19 missed by over 1 eV, and the worst by 3.9 eV. Sorted afterwards, those with a face that is said to be made neutral by a partly filled plane, or with a warning of a field, did no better than predicting no change, and those with a gap of over 6 eV were about 1.2 eV off. The work and the dipole are unchecked. About a fifth of the library was added after this comparison: most of its magnets, ordered alloys and semimetals, every crystal of over 24 atoms, and those with Pr, Nd or a noble gas.", "properties": {"valence offset": {"bar": "missed, with a mean error in a change of 0.92 eV, against a bar of 0.35 and 1.76 for predicting no change", "least_change_taken_as_resolved": "0.95 eV"}, "conduction offset": {"bar": "missed, with a mean error in a change of 0.70 eV, against a bar of 0.35 and 1.42 for predicting no change", "least_change_taken_as_resolved": "0.95 eV"}}}, "known_limit": "Our DFT code often warns that a k-mesh, which is shifted off Γ, lacks the crystal's symmetry. For 107 bulk crystals with that warning, the HSE06 gaps were within 0.1 eV of VASP's. Its effect on the slabs is untested.", "warnings": ["Nothing tests how far the two crystals would react in time, or whether this interface could be grown. Other faces, endings or oxygen contents can give very different values."], "substrate": {"formula": "CuGaSe2", "space_group": "I-42d", "lattice_lengths_A": [5.594, 5.594, 11.04], "face": "(110)", "cells_in_the_ending": 1, "outer_planes_before_relaxing": "CuGaSe₂, CuGaSe₂ at 2.0 Å", "on_the_relaxed_bare_face": "each element's outermost atom lies at a depth of 0.0 Å for Se, 0.9 Å for Ga and 0.9 Å for Cu", "hse06_gap_eV": 1.36, "r2scan_rvv10_gap_without_spin_orbit_coupling_eV": 0.59, "spin_orbit_coupling_included": true, "bare_ionisation_energy_eV": 5.59, "bare_electron_affinity_eV": 4.23}, "film": {"formula": "SrF2", "space_group": "Fm-3m", "lattice_lengths_A": [5.774, 5.774, 5.774], "face": "(110)", "cells_in_the_ending": 1, "outer_planes_before_relaxing": "SrF₂, SrF₂ at 2.0 Å", "on_the_relaxed_bare_face": "each element's outermost atom lies at a depth of 0.0 Å for F and 0.1 Å for Sr", "note": "The lattice lengths are the unstrained crystal's, and the bare levels the strained film's.", "hse06_gap_eV": 9.07, "r2scan_rvv10_gap_without_spin_orbit_coupling_eV": 7.5, "spin_orbit_coupling_included": true, "bare_ionisation_energy_eV": 8.54, "bare_electron_affinity_eV": -0.53}, "fit": "2 cells of SrF₂(110) on 1 of CuGaSe₂(110), with [1-12] along [1-11], in 43.7 Å² and 102 atoms; the film is strained by −3.1% and −4.4% in the plane and +3.3% along its normal", "values": {"valence_offset_eV": -5.09, "conduction_offset_eV": 2.62, "work_of_separation_J_per_m2": 0.65, "shortest_distance_across_A": 1.9, "interface_dipole_eV": -2.14, "alignment": "straddling (type I), with the lower conduction edge in CuGaSe₂ and the higher valence edge in CuGaSe₂"}, "standard_errors": {}, "definitions": {"valence_offset_eV": "The film's valence edge less the substrate's.", "conduction_offset_eV": "The film's conduction edge less the substrate's.", "work_of_separation_J_per_m2": "The energy to part the interface into two relaxed slabs, with the film still strained.", "shortest_distance_across_A": "The shortest distance between an atom of the substrate and one of the film.", "interface_dipole_eV": "How far joining raises the film's levels against the substrate's, from where a common vacuum level puts them."}, "search": ["the learned potential PET-MAD, with D3's dispersion, relaxed 32 placings, and has a work of separation of 0.71 J/m² for this one", "CuGaSe₂ ends, before relaxing and in one cell of its face, in CuGaSe₂, CuGaSe₂ at 2.0 Å", "SrF₂ ends, before relaxing and in one cell of its face, in SrF₂, SrF₂ at 2.0 Å"], "other_endings": [], "bonding": "shortest distance across 1.90 Å (F–Ga, the film's atom first); contacts within 1.17 times their covalent radii and 0.7 Å of both atoms' shortest: F–Ga 2.3 per nm² at 1.90 Å, Sr–Se 4.6 per nm² at 3.15–3.29 Å", "structure": {"cell_A": [[6.791, 0.0, 0.0], [-2.183, 6.431, 0.0], [0.0, 0.0, 56.0]], "symbols": "Se Cu Ga Se Se Cu Ga Se Se Cu Ga Se Se Cu Ga Se Se Cu Ga Se Se Cu Ga Se Se Cu Ga Se Se Cu Ga Se Se Cu Ga Se Se Cu Ga Se Se Cu Ga Se Se Cu Ga Se Sr F F Sr F F Sr F F Sr F F Sr F F Sr F F Sr F F Sr F F Sr F F Sr F F Sr F F Sr F F Sr F F Sr F F Sr F F Sr F F Sr F F Sr F F", "substrate_atoms": 48, "positions_from_the_learned_potential_A": [[-1.15, 5.7, 7.56], [5.3, 3.41, 8.16], [3.08, 0.39, 8.14], [3.39, 2.47, 7.22], [0.1, 2.42, 9.57], [2.5, 3.03, 9.36], [6.72, 0.0, 9.56], [2.31, 5.52, 9.57], [3.44, 2.4, 11.5], [1.21, 6.42, 11.51], [-1.07, 3.23, 11.53], [-1.07, 5.65, 11.55], [2.34, 5.64, 13.49], [6.79, 0.0, 13.5], [2.3, 3.22, 13.5], [0.02, 2.4, 13.52], [-1.07, 5.61, 15.47], [5.7, 3.22, 15.48], [3.4, 0.0, 15.48], [3.43, 2.42, 15.5], [0.04, 2.42, 17.45], [2.3, 3.22, 17.46], [6.79, 0.0, 17.46], [2.33, 5.61, 17.48], [3.42, 2.4, 19.42], [3.4, 0.0, 19.44], [5.7, 3.22, 19.44], [-1.05, 5.64, 19.45], [2.34, 5.64, 21.4], [6.79, 0.0, 21.42], [2.3, 3.22, 21.42], [0.02, 2.4, 21.43], [-1.07, 5.61, 23.38], [5.7, 3.22, 23.39], [3.4, 0.0, 23.39], [3.43, 2.42, 23.41], [0.01, 2.42, 25.36], [2.28, 3.21, 25.37], [-2.17, 6.43, 25.38], [2.33, 5.61, 25.39], [3.36, 2.38, 27.34], [1.4, 6.4, 27.46], [5.63, 3.21, 27.33], [-0.95, 5.63, 27.31], [2.28, 5.66, 29.53], [6.45, 0.11, 28.74], [2.11, 3.36, 29.19], [-0.1, 2.39, 29.33], [2.61, 0.47, 48.66], [0.38, 4.5, 48.78], [2.66, 2.87, 48.78], [1.52, 3.69, 46.73], [3.82, 4.47, 46.66], [1.52, 6.13, 46.66], [2.61, 0.48, 44.55], [0.43, 4.47, 44.58], [2.61, 2.91, 44.58], [1.52, 3.69, 42.46], [3.82, 4.48, 42.46], [1.52, 6.12, 42.46], [2.61, 0.48, 40.35], [0.42, 4.48, 40.35], [2.61, 2.91, 40.35], [1.52, 3.69, 38.24], [3.82, 4.48, 38.24], [1.52, 6.12, 38.24], [2.63, 0.48, 36.15], [0.41, 4.48, 36.16], [2.61, 2.91, 36.14], [1.47, 3.71, 34.13], [3.78, 4.38, 33.89], [1.53, 6.1, 34.07], [2.69, 0.34, 31.92], [0.52, 4.36, 32.01], [2.86, 2.64, 30.77], [4.92, 3.69, 48.66], [4.87, 1.29, 48.78], [-1.82, 6.09, 48.78], [6.01, 0.47, 46.73], [1.52, 1.26, 46.66], [-0.78, 2.91, 46.66], [4.91, 3.69, 44.55], [4.92, 1.26, 44.58], [-1.88, 6.13, 44.58], [6.0, 0.48, 42.46], [1.52, 1.26, 42.46], [-0.78, 2.91, 42.46], [4.91, 3.69, 40.35], [4.91, 1.26, 40.35], [-1.88, 6.12, 40.35], [6.0, 0.48, 38.24], [1.52, 1.26, 38.24], [-0.78, 2.91, 38.24], [4.91, 3.68, 36.14], [4.93, 1.25, 36.12], [-1.86, 6.11, 36.06], [6.05, 0.46, 33.96], [1.61, 1.32, 33.9], [-0.78, 2.92, 34.07], [5.01, 3.69, 31.9], [4.8, 1.37, 32.15], [-1.77, 6.08, 31.91]], "relaxed_positions_A": [[-1.15, 5.7, 7.56], [5.3, 3.41, 8.16], [3.08, 0.39, 8.14], [3.39, 2.47, 7.22], [0.1, 2.42, 9.57], [2.5, 3.03, 9.36], [6.72, 0.0, 9.56], [2.31, 5.52, 9.57], [3.44, 2.4, 11.5], [1.21, 6.42, 11.51], [-1.07, 3.23, 11.53], [-1.07, 5.65, 11.55], [2.34, 5.64, 13.49], [6.79, 0.0, 13.5], [2.3, 3.22, 13.5], [0.02, 2.4, 13.52], [-1.07, 5.61, 15.47], [5.7, 3.22, 15.48], [3.4, 0.0, 15.48], [3.43, 2.42, 15.5], [0.04, 2.42, 17.45], [2.3, 3.22, 17.46], [6.79, 0.0, 17.46], [2.33, 5.61, 17.48], [3.42, 2.4, 19.42], [3.4, 0.0, 19.44], [5.7, 3.22, 19.44], [-1.05, 5.64, 19.45], [2.34, 5.64, 21.4], [6.79, 0.0, 21.42], [2.3, 3.22, 21.42], [0.02, 2.4, 21.43], [-1.07, 5.61, 23.38], [5.7, 3.22, 23.39], [3.4, 0.0, 23.39], [3.43, 2.42, 23.41], [0.02, 2.42, 25.35], [2.28, 3.22, 25.36], [-2.17, 6.43, 25.37], [2.34, 5.62, 25.4], [3.35, 2.38, 27.35], [1.38, 6.41, 27.46], [5.63, 3.2, 27.33], [-0.95, 5.62, 27.32], [2.28, 5.67, 29.53], [6.45, 0.1, 28.76], [2.1, 3.37, 29.18], [-0.1, 2.39, 29.34], [2.61, 0.47, 48.62], [0.39, 4.5, 48.74], [2.66, 2.87, 48.74], [1.52, 3.68, 46.69], [3.83, 4.47, 46.62], [1.52, 6.12, 46.62], [2.61, 0.47, 44.51], [0.43, 4.46, 44.54], [2.61, 2.9, 44.54], [1.52, 3.69, 42.42], [3.82, 4.47, 42.42], [1.52, 6.12, 42.42], [2.61, 0.47, 40.31], [0.43, 4.47, 40.31], [2.61, 2.9, 40.31], [1.52, 3.69, 38.2], [3.82, 4.47, 38.2], [1.52, 6.12, 38.2], [2.62, 0.48, 36.09], [0.42, 4.47, 36.13], [2.61, 2.9, 36.12], [1.49, 3.7, 34.08], [3.79, 4.38, 33.88], [1.53, 6.08, 34.05], [2.68, 0.34, 31.87], [0.5, 4.37, 32.01], [2.85, 2.65, 30.78], [4.92, 3.68, 48.62], [4.87, 1.28, 48.74], [-1.82, 6.08, 48.74], [6.01, 0.47, 46.69], [1.52, 1.25, 46.62], [-0.78, 2.9, 46.62], [4.92, 3.68, 44.51], [4.92, 1.25, 44.54], [-1.88, 6.12, 44.54], [6.01, 0.47, 42.42], [1.52, 1.25, 42.42], [-0.78, 2.9, 42.42], [4.92, 3.69, 40.31], [4.91, 1.25, 40.31], [-1.87, 6.12, 40.31], [6.01, 0.47, 38.2], [1.52, 1.25, 38.2], [-0.78, 2.9, 38.2], [4.91, 3.67, 36.09], [4.93, 1.25, 36.1], [-1.86, 6.11, 36.05], [6.04, 0.45, 33.93], [1.61, 1.31, 33.9], [-0.76, 2.91, 34.05], [5.0, 3.69, 31.85], [4.75, 1.4, 32.19], [-1.78, 6.08, 31.92]], "largest_force_eV_per_A": 0.006}, "notes_on_the_results": {"warnings": ["In the slab of SrF₂, the elements' potentials have shifted from the bulk's by amounts that differ by 0.34 eV, and their mean places its edges."]}, "run_times": ["structure search with the learned potential PET-MAD and D3 (102 atoms): 241 s on 16 vCPUs (AMD EPYC).", "r²SCAN+rVV10 potentials and edges of a bulk crystal in our DFT code, 2 runs (3 to 8 atoms): 7 to 8 s each on 16 vCPUs (AMD EPYC, Intel Xeon).", "HSE06 band edges of a bulk crystal in our DFT code, 2 runs (3 to 8 atoms): 9 to 14 s each on 16 vCPUs (AMD EPYC, Intel Xeon).", "r²SCAN+rVV10 relaxation of a slab in our DFT code, 3 runs (48 to 102 atoms): 34 to 962 s each on 16 vCPUs (AMD EPYC).", "r²SCAN+rVV10 single point of a slab in our DFT code, 3 runs (48 to 102 atoms): 38 to 255 s each on 16 vCPUs (AMD EPYC)."]}